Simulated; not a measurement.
{"formula": "GaCrTi3Se8", "space_group": "R3m", "property": "effective masses", "method": {"name": "r²SCAN without spin–orbit coupling or phonons, as the bare bands' conductivity masses, averaged over each edge's carriers at 300 K", "program": "The DFT code and BoltzTraP2 26.3.1", "known_error": "We have no test on magnets or on bands as narrow as its holes', whose masses depend strongly on the functional, and whose real carriers often hop as small polarons."}, "notes": ["A carrier's mass is the harmonic mean over directions.", "The distance to the next band is the least at one k-point, among the states within 0.1 eV of the edge.", "The masses are averaged over magnetic domains.", "The moments are held in their order, which a real crystal may have lost at 300 K. Another order, even of nearly the same energy, can halve or double a heavy mass.", "The remaining notes are on the crystal's structure and ground state.", "r²SCAN can choose the wrong magnetic order, or give one to a crystal that really has none."], "caution": "Some of these results are doubtful; see the notes after them.", "structure": {"cell": {"a": 7.391, "c": 18.19}, "sites": [["Ga", "3a", 0, 0, 0], ["Cr", "3a", 0, 0, 0.3777], ["Ti", "9b", 0.1879, 0.8121, 0.1995], ["Se", "3a", 0, 0, 0.1321], ["Se", "3a", 0, 0, 0.6242], ["Se", "9b", 0.1671, 0.8329, 0.453], ["Se", "9b", 0.1787, 0.8213, 0.9528]], "relaxed_in": "r²SCAN", "starting_structure": "a guess, made by putting other elements into another crystal's structure, and relaxing or resizing it with learned potentials"}, "values": {"electron_mass_mₑ": 0.99, "electron_masses_by_direction_mₑ": {"in the ab plane": 0.87, "along c": 1.4}, "electron_density_of_states_mass_mₑ": 0.97, "effective_density_of_conduction_states_at_300_K_per_cm3": 2.4e+19, "distance_to_the_next_conduction_band_of_its_spin_eV": 0.18, "hole_mass_mₑ": 6.9, "hole_masses_by_direction_mₑ": {"in the ab plane": 6.9, "along c": 7.0}, "hole_density_of_states_mass_mₑ": 8.1, "effective_density_of_valence_states_at_300_K_per_cm3": 5.8e+20, "distance_to_the_next_valence_band_of_its_spin_eV": 0.0}, "ground_state": {"method": "r²SCAN", "program": "dft", "energy_above_hull_meV_per_atom": 1, "magnetic_order": "antiferromagnetic"}, "notes_on_the_results": {"notes": ["The gap of these bands, 0.15 eV, is well under HSE06's, 1.02, but HSE06 can overstate the gaps of such compounds, so either may be the nearer.", "The real crystal may be a metal, without these band edges.", "The magnetic cell is twice as large as the crystal's primitive cell. That folds the bands, so the next band can be the same one, brought from another wavevector.", "The remaining notes are on the crystal's structure and ground state.", "In its magnetic order, a distortion shifts atoms by up to 0.06 Å, which is averaged out in the structure that is given.", "Calculated moments can open a gap as narrow as this crystal's in one that is really a metal, as r²SCAN's do in TaSe₂, though a real gap may also be wider."]}, "run_times": {"this_property": ["r²SCAN single point with band energies, 5 runs (26 atoms, 72 k-points, spin-polarised): from 86 s (bands at 33 k-points) to 8.4 min (bands at 320 k-points) on 16 vCPUs (AMD EPYC), summing to 28 min.", "BoltzTraP2, band interpolation and Boltzmann transport (26 atoms, 10 bands, 483 irreducible k-points): 4 s on 4 vCPUs (AMD EPYC).", "Together these used 7.4 vCPU-hours."]}}